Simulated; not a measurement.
{"material": "I-42d CuBS₂(110) on R3m InSe(0001)", "family": "junctions of semiconductors and insulators", "design": {"substrate": "InSe R3m", "film": "CuBS2", "fit": 1}, "method": "One abrupt interface between two stoichiometric slabs in vacuum, at 0 K, with the film strained to the substrate. Indices are on the axes of each space group's standard setting. Each crystal was relaxed beforehand in r²SCAN+rVV10 in VASP. The learned potential PET-MAD ranked its faces and endings, and with D3 chose the arrangement, and but for magnetic metals and some other magnets set the film's thinning and inner displacements and each slab's far face, which DFT holds as they are. r²SCAN+rVV10 in our DFT code (PAW, 480 eV, dipole correction) relaxed up to 6 Å on each side of the interface, and the same atoms of each slab alone, for up to three pairs of endings. The values are those of the pair with the highest work of separation less the cost of its two cuts, which is the potential's less what the bare slabs gain in DFT. Band edges are those of the unstrained bulk crystals in HSE06, plus any spin–orbit shift from r²SCAN in VASP, lined up by the atoms' potentials in each slab's middle, and followed to the interface along any field there.", "check_against_measurements": {"summary": "The valence offsets were compared with published measurements on 103 pairs, whatever face was measured, and the conduction offsets on 40, many of them derived from measured gaps. They were 0.91 and 0.93 eV off (root mean square). Half of the valence offsets were within 0.38 eV, but 19 missed by over 1 eV, and the worst by 3.9 eV. Sorted afterwards, those with a face that is said to be made neutral by a partly filled plane, or with a warning of a field, did no better than predicting no change, and those with a gap of over 6 eV were about 1.2 eV off. The work and the dipole are unchecked. About a fifth of the library was added after this comparison: most of its magnets, ordered alloys and semimetals, every crystal of over 24 atoms, and those with Pr, Nd or a noble gas.", "properties": {"valence offset": {"bar": "missed, with a mean error in a change of 0.92 eV, against a bar of 0.35 and 1.76 for predicting no change", "least_change_taken_as_resolved": "0.95 eV"}, "conduction offset": {"bar": "missed, with a mean error in a change of 0.70 eV, against a bar of 0.35 and 1.42 for predicting no change", "least_change_taken_as_resolved": "0.95 eV"}}}, "known_limit": "Our DFT code often warns that a k-mesh, which is shifted off Γ, lacks the crystal's symmetry. For 107 bulk crystals with that warning, the HSE06 gaps were within 0.1 eV of VASP's. Its effect on the slabs is untested.", "warnings": ["Nothing tests how far the two crystals would react in time, or whether this interface could be grown. Other faces, endings or oxygen contents can give very different values."], "substrate": {"formula": "InSe", "space_group": "R3m", "lattice_lengths_A": [4.022, 4.022, 25.297], "face": "(0001)", "cells_in_the_ending": 1, "outer_planes_before_relaxing": "Se, In at 1.3 Å", "on_the_relaxed_bare_face": "each element's outermost atom lies at a depth of 0.0 Å for Se and 1.3 Å for In", "hse06_gap_eV": 1.12, "r2scan_rvv10_gap_without_spin_orbit_coupling_eV": 0.8, "spin_orbit_coupling_included": true, "bare_ionisation_energy_eV": 5.68, "bare_electron_affinity_eV": 4.55}, "film": {"formula": "CuBS2", "space_group": "I-42d", "lattice_lengths_A": [4.974, 4.974, 9.012], "face": "(110)", "cells_in_the_ending": 1, "outer_planes_before_relaxing": "CuBS, S at 0.4 Å, CuBS at 1.9 Å, S at 2.1 Å", "on_the_relaxed_bare_face": "each element's outermost atom lies at a depth of 0.0 Å for S, 0.8 Å for Cu and 1.0 Å for B", "note": "The lattice lengths are the unstrained crystal's, and the bare levels the strained film's.", "hse06_gap_eV": 2.74, "r2scan_rvv10_gap_without_spin_orbit_coupling_eV": 1.91, "spin_orbit_coupling_included": true, "bare_ionisation_energy_eV": 6.1, "bare_electron_affinity_eV": 3.36}, "fit": "3 cells of CuBS₂(110) on 7 of InSe(0001), with [1-10] along [10-10], in 98.1 Å² and 216 atoms; the film is strained by +4.1% and −1.0% in the plane and −1.2% along its normal", "values": {"valence_offset_eV": -0.46, "conduction_offset_eV": 1.15, "work_of_separation_J_per_m2": 0.24, "shortest_distance_across_A": 3.37, "interface_dipole_eV": -0.04, "alignment": "straddling (type I), with the lower conduction edge in InSe and the higher valence edge in InSe"}, "standard_errors": {}, "definitions": {"valence_offset_eV": "The film's valence edge less the substrate's.", "conduction_offset_eV": "The film's conduction edge less the substrate's.", "work_of_separation_J_per_m2": "The energy to part the interface into two relaxed slabs, with the film still strained.", "shortest_distance_across_A": "The shortest distance between an atom of the substrate and one of the film.", "interface_dipole_eV": "How far joining raises the film's levels against the substrate's, from where a common vacuum level puts them."}, "search": ["the learned potential PET-MAD, with D3's dispersion, relaxed 32 placings, and has a work of separation of 0.26 J/m² for this one", "InSe ends, before relaxing and in one cell of its face, in Se, In at 1.3 Å", "CuBS₂ ends, before relaxing and in one cell of its face, in CuBS, S at 0.4 Å, CuBS at 1.9 Å, S at 2.1 Å"], "other_endings": [], "bonding": "shortest distance across 3.37 Å (S–Se, the film's atom first); contacts within 1.17 times their covalent radii and 0.7 Å of both atoms' shortest: none", "structure": {"cell_A": [[0.0, 6.966, 0.0], [-14.077, -3.483, 0.0], [0.0, 0.0, 57.6]], "symbols": "Se In In Se Se In In Se Se In In Se Se In In Se Se In In Se Se In In Se Se In In Se Se In In Se Se In In Se Se In In Se Se In In Se Se In In Se Se In In Se Se In In Se Se In In Se Se In In Se Se In In Se Se In In Se Se In In Se Se In In Se Se In In Se S Cu B S S Cu B S S Cu B S S Cu B S S Cu B S S Cu B S S Cu B S S Cu B S S Cu B S S Cu B S S Cu B S S Cu B S S Cu B S S Cu B S S Cu B S S Cu B S S Cu B S S Cu B S S Cu B S S Cu B S S Cu B S S Cu B S S Cu B S S Cu B S S Cu B S S Cu B S S Cu B S S Cu B S S Cu B S S Cu B S S Cu B S S Cu B S S Cu B S", "substrate_atoms": 84, "positions_from_the_learned_potential_A": [[-10.05, 3.49, 7.22], [-12.06, 2.33, 8.49], [-12.07, 2.32, 11.28], [-8.04, 0.0, 12.56], [-12.07, 2.32, 15.66], [-10.06, 1.16, 16.93], [-10.06, 1.16, 19.72], [-12.07, 2.32, 20.99], [-10.06, 1.16, 24.09], [-12.07, 0.01, 25.36], [-0.0, 6.94, 28.13], [-10.04, 1.13, 29.44], [-6.03, 3.49, 7.22], [-8.04, 2.33, 8.49], [-8.04, 2.32, 11.28], [-4.02, 0.0, 12.56], [-8.04, 2.32, 15.66], [-6.03, 1.16, 16.93], [-6.03, 1.16, 19.72], [-8.04, 2.32, 20.99], [-6.03, 1.16, 24.09], [-8.05, -0.0, 25.36], [-10.05, 3.46, 28.17], [-6.02, 1.18, 29.35], [-8.04, 0.01, 7.22], [-10.05, -1.15, 8.49], [-10.06, -1.16, 11.28], [-6.03, 3.48, 12.56], [-10.06, -1.16, 15.66], [-8.04, 4.64, 16.93], [-8.04, 4.64, 19.72], [-10.06, -1.16, 20.99], [-8.04, 4.64, 24.09], [-10.05, 3.48, 25.37], [-12.06, 0.0, 28.15], [-8.05, 4.63, 29.45], [-2.01, 3.49, 7.22], [-4.02, 2.33, 8.49], [-4.02, 2.32, 11.28], [-0.0, 0.0, 12.56], [-4.02, 2.32, 15.66], [-2.01, 1.16, 16.93], [-2.01, 1.16, 19.72], [-4.02, 2.32, 20.99], [-2.01, 1.16, 24.09], [-4.02, -0.01, 25.35], [-6.03, 3.51, 28.15], [-2.02, 1.12, 29.38], [-4.02, 0.01, 7.22], [-6.03, -1.15, 8.49], [-6.03, -1.16, 11.28], [-2.01, 3.48, 12.56], [-6.03, -1.16, 15.66], [-4.02, 4.64, 16.93], [-4.02, 4.64, 19.72], [-6.03, -1.16, 20.99], [-4.02, 4.64, 24.09], [-6.03, 3.49, 25.36], [-8.04, -0.03, 28.15], [-4.04, 4.64, 29.48], [-12.06, 0.01, 7.22], [-14.07, -1.15, 8.49], [-0.0, 2.32, 11.28], [-10.06, 3.48, 12.56], [-0.0, 2.32, 15.66], [-12.07, -2.32, 16.93], [-12.07, -2.32, 19.72], [0.0, 2.32, 20.99], [-12.07, -2.32, 24.09], [-0.0, 6.96, 25.35], [-2.02, 3.48, 28.19], [-12.09, -2.32, 29.38], [-14.07, -3.48, 7.22], [-2.01, 5.81, 8.49], [-2.01, 5.81, 11.28], [-12.07, 0.0, 12.56], [-2.01, 5.81, 15.66], [-14.08, 1.16, 16.93], [0.0, 4.64, 19.72], [-2.01, 5.81, 20.99], [-0.0, 4.64, 24.09], [-2.01, 3.49, 25.38], [-4.03, -0.04, 28.14], [-14.06, 1.16, 29.44], [-6.48, -0.86, 50.38], [-5.75, 1.06, 49.61], [-5.8, 4.73, 49.48], [-6.73, 3.08, 49.79], [-8.93, 1.17, 48.43], [-7.58, -0.77, 48.39], [-3.13, -0.7, 48.22], [-4.24, 0.89, 48.01], [-6.62, 2.61, 46.66], [-5.43, 4.52, 46.48], [-5.42, 1.07, 46.47], [-6.59, -0.5, 46.32], [-4.25, 1.24, 44.93], [-3.08, -0.68, 44.75], [-7.77, -0.68, 44.75], [-8.94, 0.88, 44.57], [-6.59, -0.86, 43.19], [-5.42, 1.06, 43.01], [-5.42, 4.54, 43.01], [-6.6, 2.98, 42.83], [-8.94, 1.24, 41.45], [-7.77, -0.68, 41.28], [-3.08, -0.68, 41.28], [-4.25, 0.88, 41.1], [-6.59, 2.63, 39.72], [-5.42, 4.55, 39.54], [-5.42, 1.06, 39.54], [-6.6, -0.5, 39.36], [-4.25, 1.24, 37.98], [-3.08, -0.68, 37.8], [-7.77, -0.68, 37.8], [-8.94, 0.88, 37.62], [-6.59, -0.86, 36.24], [-5.43, 1.08, 36.06], [-5.42, 4.54, 36.08], [-6.61, 2.99, 35.89], [-8.93, 1.23, 34.53], [-2.9, 2.89, 34.19], [-3.13, -0.66, 34.33], [-4.23, 0.95, 34.12], [-6.73, 2.5, 32.75], [-5.71, 4.49, 32.89], [-5.8, 0.85, 33.09], [-6.49, -0.54, 32.22], [-1.79, 2.62, 50.38], [-1.06, 4.55, 49.61], [-1.11, 1.25, 49.48], [-2.04, -0.41, 49.79], [-4.24, 4.65, 48.43], [-2.88, 2.71, 48.39], [-12.51, -0.7, 48.22], [-13.62, 0.89, 48.01], [-1.92, 6.09, 46.66], [-0.74, 1.04, 46.48], [-0.73, 4.55, 46.47], [-1.9, 2.98, 46.32], [-13.64, 1.24, 44.93], [-12.46, -0.68, 44.75], [-3.08, 2.8, 44.75], [-4.25, 4.37, 44.57], [-1.9, 2.63, 43.19], [-0.73, 4.55, 43.01], [-0.73, 1.06, 43.01], [-1.9, 6.47, 42.83], [-4.25, 4.72, 41.45], [-3.08, 2.8, 41.28], [-12.46, -0.68, 41.28], [-13.63, 0.88, 41.1], [-1.9, 6.11, 39.72], [-0.73, 1.06, 39.54], [-0.73, 4.54, 39.54], [-1.9, 2.98, 39.36], [-13.64, 1.24, 37.98], [-12.46, -0.68, 37.8], [-3.08, 2.8, 37.8], [-4.25, 4.37, 37.62], [-1.9, 2.62, 36.24], [-0.74, 4.56, 36.06], [-0.73, 1.05, 36.08], [-1.92, 6.48, 35.89], [-4.24, 4.71, 34.53], [-12.29, 2.9, 34.2], [-12.51, -0.66, 34.33], [-13.6, 0.97, 34.12], [-2.03, 6.02, 32.76], [-1.05, 1.05, 32.91], [-1.09, 4.38, 33.09], [-1.79, 3.0, 32.22], [-11.17, 2.62, 50.38], [-10.44, -2.42, 49.61], [-10.49, 1.25, 49.48], [-11.43, -0.41, 49.79], [-13.62, -2.32, 48.43], [-12.27, 2.71, 48.39], [-7.82, 2.78, 48.22], [-8.93, 4.37, 48.01], [-11.31, -0.87, 46.66], [-10.13, 1.04, 46.48], [-10.12, -2.41, 46.47], [-11.28, 2.98, 46.32], [-8.94, 4.72, 44.93], [-7.77, 2.8, 44.75], [-12.46, 2.8, 44.75], [-13.63, -2.6, 44.57], [-11.29, 2.63, 43.19], [-10.12, -2.42, 43.01], [-10.12, 1.06, 43.01], [-11.29, -0.5, 42.83], [-13.64, -2.24, 41.45], [-12.46, 2.8, 41.28], [-7.77, 2.8, 41.28], [-8.94, 4.37, 41.1], [-11.29, -0.86, 39.72], [-10.12, 1.06, 39.54], [-10.12, -2.42, 39.54], [-11.29, 2.98, 39.36], [-8.94, 4.72, 37.98], [-7.77, 2.8, 37.8], [-12.46, 2.8, 37.8], [-13.63, -2.6, 37.62], [-11.28, 2.62, 36.24], [-10.12, -2.4, 36.06], [-10.11, 1.05, 36.08], [-11.31, -0.49, 35.89], [-13.63, -2.24, 34.54], [-7.59, -0.59, 34.19], [-7.82, 2.82, 34.33], [-8.91, 4.44, 34.12], [-11.42, -0.96, 32.76], [-10.4, 1.02, 32.88], [-10.48, 4.36, 33.09], [-11.18, 2.97, 32.23]], "relaxed_positions_A": [[-10.05, 3.49, 7.22], [-12.06, 2.33, 8.49], [-12.07, 2.32, 11.28], [-8.04, 0.0, 12.56], [-12.07, 2.32, 15.66], [-10.06, 1.16, 16.93], [-10.06, 1.16, 19.72], [-12.07, 2.32, 20.99], [-10.06, 1.16, 24.09], [-12.07, 0.01, 25.35], [0.0, 6.94, 28.12], [-10.04, 1.13, 29.43], [-6.03, 3.49, 7.22], [-8.04, 2.33, 8.49], [-8.04, 2.32, 11.28], [-4.02, 0.0, 12.56], [-8.04, 2.32, 15.66], [-6.03, 1.16, 16.93], [-6.03, 1.16, 19.72], [-8.04, 2.32, 20.99], [-6.03, 1.16, 24.09], [-8.05, -0.0, 25.36], [-10.06, 3.47, 28.16], [-6.01, 1.19, 29.34], [-8.04, 0.01, 7.22], [-10.05, -1.15, 8.49], [-10.06, -1.16, 11.28], [-6.03, 3.48, 12.56], [-10.06, -1.16, 15.66], [-8.04, 4.64, 16.93], [-8.04, 4.64, 19.72], [-10.06, -1.16, 20.99], [-8.04, 4.64, 24.09], [-10.05, 3.48, 25.37], [-12.06, 0.01, 28.13], [-8.05, 4.63, 29.44], [-2.01, 3.49, 7.22], [-4.02, 2.33, 8.49], [-4.02, 2.32, 11.28], [0.0, 0.0, 12.56], [-4.02, 2.32, 15.66], [-2.01, 1.16, 16.93], [-2.01, 1.16, 19.72], [-4.02, 2.32, 20.99], [-2.01, 1.16, 24.09], [-4.02, -0.01, 25.35], [-6.03, 3.52, 28.13], [-2.01, 1.12, 29.38], [-4.02, 0.01, 7.22], [-6.03, -1.15, 8.49], [-6.03, -1.16, 11.28], [-2.01, 3.48, 12.56], [-6.03, -1.16, 15.66], [-4.02, 4.64, 16.93], [-4.02, 4.64, 19.72], [-6.03, -1.16, 20.99], [-4.02, 4.64, 24.09], [-6.03, 3.49, 25.35], [-8.04, -0.02, 28.15], [-4.04, 4.64, 29.46], [-12.06, 0.01, 7.22], [-14.07, -1.15, 8.49], [0.0, 2.32, 11.28], [-10.06, 3.48, 12.56], [0.0, 2.32, 15.66], [-12.07, -2.32, 16.93], [-12.07, -2.32, 19.72], [0.0, 2.32, 20.99], [-12.07, -2.32, 24.09], [-0.0, 6.96, 25.34], [-2.02, 3.48, 28.19], [-12.09, -2.31, 29.37], [-14.07, -3.48, 7.22], [-2.01, 5.81, 8.49], [-2.01, 5.81, 11.28], [-12.07, 0.0, 12.56], [-2.01, 5.81, 15.66], [-14.08, 1.16, 16.93], [0.0, 4.64, 19.72], [-2.01, 5.81, 20.99], [0.0, 4.64, 24.09], [-2.01, 3.49, 25.38], [-4.02, -0.04, 28.13], [-14.06, 1.17, 29.43], [-6.47, -0.86, 50.4], [-5.74, 1.07, 49.62], [-5.8, 4.73, 49.49], [-6.73, 3.08, 49.8], [-8.92, 1.17, 48.44], [-7.57, -0.77, 48.4], [-3.12, -0.7, 48.23], [-4.23, 0.89, 48.02], [-6.61, 2.61, 46.67], [-5.43, 4.53, 46.49], [-5.42, 1.07, 46.49], [-6.58, -0.5, 46.33], [-4.25, 1.24, 44.94], [-3.07, -0.68, 44.76], [-7.76, -0.68, 44.76], [-8.94, 0.88, 44.58], [-6.59, -0.85, 43.2], [-5.42, 1.07, 43.02], [-5.42, 4.55, 43.02], [-6.59, 2.99, 42.85], [-8.94, 1.24, 41.46], [-7.77, -0.68, 41.29], [-3.07, -0.68, 41.29], [-4.24, 0.88, 41.11], [-6.59, 2.63, 39.73], [-5.42, 4.55, 39.55], [-5.42, 1.06, 39.55], [-6.59, -0.5, 39.37], [-4.25, 1.24, 37.99], [-3.07, -0.68, 37.82], [-7.76, -0.68, 37.81], [-8.94, 0.88, 37.63], [-6.58, -0.86, 36.24], [-5.43, 1.08, 36.07], [-5.42, 4.53, 36.08], [-6.61, 2.99, 35.91], [-8.93, 1.23, 34.54], [-2.91, 2.88, 34.16], [-3.13, -0.66, 34.34], [-4.23, 0.95, 34.13], [-6.73, 2.5, 32.77], [-5.7, 4.49, 32.87], [-5.82, 0.84, 33.12], [-6.49, -0.53, 32.2], [-1.78, 2.62, 50.4], [-1.05, 4.55, 49.62], [-1.1, 1.25, 49.49], [-2.04, -0.41, 49.8], [-4.23, 4.65, 48.44], [-2.88, 2.71, 48.4], [-12.51, -0.7, 48.23], [-13.61, 0.89, 48.02], [-1.92, 6.1, 46.67], [-0.74, 1.04, 46.49], [-0.73, 4.55, 46.49], [-1.89, 2.98, 46.33], [-13.63, 1.24, 44.94], [-12.46, -0.68, 44.76], [-3.07, 2.8, 44.76], [-4.24, 4.37, 44.58], [-1.9, 2.63, 43.2], [-0.73, 4.55, 43.02], [-0.73, 1.06, 43.02], [-1.9, 6.47, 42.85], [-4.25, 4.73, 41.46], [-3.07, 2.81, 41.29], [-12.46, -0.68, 41.29], [-13.63, 0.88, 41.11], [-1.9, 6.11, 39.73], [-0.73, 1.07, 39.55], [-0.73, 4.55, 39.55], [-1.9, 2.99, 39.37], [-13.63, 1.24, 37.99], [-12.46, -0.68, 37.82], [-3.07, 2.8, 37.81], [-4.24, 4.37, 37.63], [-1.9, 2.62, 36.24], [-0.74, 4.57, 36.07], [-0.73, 1.05, 36.08], [-1.92, 6.47, 35.91], [-4.24, 4.71, 34.54], [-12.29, 2.9, 34.18], [-12.51, -0.65, 34.35], [-13.6, 0.97, 34.15], [-2.03, 6.02, 32.78], [-1.03, 1.06, 32.89], [-1.11, 4.37, 33.12], [-1.78, 3.0, 32.2], [-11.17, 2.62, 50.4], [-10.44, -2.42, 49.62], [-10.49, 1.25, 49.49], [-11.42, -0.41, 49.8], [-13.62, -2.31, 48.44], [-12.26, 2.71, 48.4], [-7.82, 2.78, 48.23], [-8.92, 4.38, 48.02], [-11.3, -0.87, 46.67], [-10.12, 1.04, 46.49], [-10.11, -2.41, 46.49], [-11.28, 2.98, 46.33], [-8.94, 4.73, 44.94], [-7.77, 2.81, 44.76], [-12.46, 2.8, 44.76], [-13.63, -2.6, 44.58], [-11.28, 2.63, 43.2], [-10.11, -2.42, 43.02], [-10.11, 1.06, 43.02], [-11.28, -0.5, 42.85], [-13.63, -2.24, 41.46], [-12.46, 2.81, 41.29], [-7.76, 2.8, 41.29], [-8.94, 4.37, 41.11], [-11.28, -0.85, 39.73], [-10.11, 1.07, 39.55], [-10.11, -2.42, 39.55], [-11.28, 2.99, 39.37], [-8.94, 4.73, 37.99], [-7.77, 2.81, 37.82], [-12.46, 2.8, 37.81], [-13.63, -2.6, 37.63], [-11.27, 2.62, 36.24], [-10.12, -2.4, 36.07], [-10.11, 1.05, 36.08], [-11.3, -0.49, 35.91], [-13.63, -2.25, 34.54], [-7.59, -0.6, 34.16], [-7.82, 2.82, 34.34], [-8.91, 4.44, 34.13], [-11.42, -0.96, 32.78], [-10.38, 1.03, 32.86], [-10.51, 4.35, 33.12], [-11.18, 2.97, 32.22]], "largest_force_eV_per_A": 0.017}, "run_times": ["structure search with the learned potential PET-MAD and D3 (216 atoms): 335 s on 16 vCPUs (Intel Xeon).", "r²SCAN+rVV10 potentials and edges of a bulk crystal in our DFT code, 2 runs (4 to 8 atoms): 5 to 8 s each on 16 vCPUs (AMD EPYC, Intel Xeon).", "HSE06 band edges of a bulk crystal in our DFT code, 2 runs (4 to 8 atoms): 9 to 13 s each on 16 vCPUs (AMD EPYC).", "r²SCAN+rVV10 relaxation of a slab in our DFT code, 3 runs (84 to 216 atoms): 187 to 1,190 s each on 16 vCPUs (Intel Xeon).", "r²SCAN+rVV10 single point of a slab in our DFT code, 3 runs (84 to 216 atoms): 67 to 409 s each on 16 vCPUs (AMD EPYC, Intel Xeon)."]}